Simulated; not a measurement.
{"property": "nucleation of a metal on a surface: a small cluster, flat against heaped", "metal": "Mg", "atoms": 2, "substrate": "bare monoclinic HfO₂(-111)", "series": ["Mg clusters on bare monoclinic HfO₂(-111), by the number of atoms", "Clusters of 2 atoms on bare monoclinic HfO₂(-111), by the metal", "Clusters of 2 Mg atoms, by the substrate"], "slab": "The slab was cut from the bulk crystal, with 3 trilayers, of which the lowest is held. Its back is bare and relaxed. Its cell has 108 atoms.", "method": "Plane-wave PAW DFT, with a dipole correction, a 2×2 k-mesh and 0.03 eV of Gaussian smearing, from which the energies are extrapolated to none. r²SCAN+rVV10 (cutoff 570 eV) chose the structures. PBEsol (510 eV) and rev-vdW-DF2 (510 eV) relaxed those again wherever they give a value, with no wider search. All are on r²SCAN+rVV10's lattice. HSE06+D3(BJ) (510 eV) gives single points on r²SCAN+rVV10's structures. In the DFT code each final energy had a search for lower electronic states with collinear spins, which doesn't try every magnetic order. There is no spin–orbit, zero-point or thermal term, and no vibrations were calculated. The free atom is in each method's lowest state, which needn't be the real atom's.", "search": "The learned potentials PET-MAD-S v1.6.0 and PET-OMat-S v1.0.0 (with D3) and a third one relaxed 350 random, grown and altered starts, and any that split or came within 4.3 Å of its periodic image was dropped. r²SCAN+rVV10 at 450 eV on a 1×1 k-mesh shifted off Γ began to relax 19 of their low structures, and went on with 9, of which 1 had the full settings. A potential also chose some of the relaxations' steps, but every structure here ends on DFT's own forces (at most 0.06 eV/Å, or 0.08 in the other relaxed methods).", "definitions": "A cluster is heaped if an atom sits on top of others, or stands over 1.2 Å above one and clearly further from the slab, so an upright one counts. Any other is called flat, and can be tilted, puckered or even three-dimensional. Either may be a saddle. One under which a bond of the slab has parted counts apart, as reacted. Reactions, alloying and defects weren't searched for. But for their difference, the energies are of the lower of flat and heaped, and a positive binding is a gain.", "known_errors": "This method missed our own marks against measurements. In r²SCAN+rVV10, dimers' binding on metals had a median error of 47% (0.09 eV; always guessing the measured median gives 34%), too strong in 6 of 14, with the right sign in 10 of 11 changes over 0.1 eV. Lone atoms' binding, nearly all on metals, had a median error of 26% (0.53 eV; always guessing the measured median gives 15%), too strong in 21 of 26, with the right sign in 48 of 62 changes over 0.1 eV. Whether the flat cluster of six is the lower gave the observed wetting in 50 of 59 pairs, and wrongly said 'wets' in 9 and 'does not wet' in 0, while guessing that metals alone are wetted gets 50. No nitride, silica or passivated face was among these. A search of twice the effort from another seed, on 25 random pairs of this sort, ended over 0.1 eV lower for 8 of 129 structures and as much higher for 1 (by at most 1.2 eV, or 11% of that one's binding against free atoms). It found 6 forms that the first hadn't, and missed 3. With a denser mesh (and a metal one layer thicker) or a wider sheet, the binding per atom of 12 clusters of four against free atoms moved by at most 0.09 eV (2%). Heaped less flat moved by at most 0.11 eV (10% of its mean size), but for one case whose new search missed the lowest heap, by 2.0 eV.", "doubts": ["Some of these results are doubtful; see the notes after them."], "energies_eV": {"binding per atom, against lone adatoms": {"r²SCAN+rVV10": 0.07, "PBEsol": 0.04, "rev-vdW-DF2": -0.04, "HSE06+D3(BJ)": 0.01}, "binding of the last atom, against a lone adatom": {"r²SCAN+rVV10": 0.15, "PBEsol": 0.07, "rev-vdW-DF2": -0.09, "HSE06+D3(BJ)": 0.01}, "energy per atom over the bulk metal": {"r²SCAN+rVV10": 0.75, "PBEsol": 0.83, "rev-vdW-DF2": 0.65}, "binding per atom, against free atoms": {"r²SCAN+rVV10": 1.06, "PBEsol": 0.89, "rev-vdW-DF2": 0.72, "HSE06+D3(BJ)": 0.99}}, "agreement_on_the_sign": {"binding per atom, against lone adatoms": "too close to tell, as a value is within 0.04 eV of zero"}, "forms_not_found": {"heaped": "Of the heaped structures that r²SCAN+rVV10 followed, 6 became flat and 1 fell apart."}, "structures_in_r²SCAN+rVV10": {"surface_cell_ang": [[11.87, 0.0], [-4.94, 11.03]], "flat": {"shape": "a line", "raised_atoms": 0, "distances_between_neighbours_ang": [2.97], "each_atom's_nearest_in_the_slab_ang": ["O 1.98, O 2.15", "O 2.13"], "heights_over_the_clean_slab's_highest_atom_but_H_ang": [1.1, 1.3], "largest_move_of_a_slab_atom_but_H_ang": 0.29, "bader_charge_e": 1.3, "atoms'_Hirshfeld_moments_muB": [-0.1, 0.2], "moment_of_the_cell_muB": 0.0, "highest_filled_and_lowest_empty_level_on_the_mesh_from_the_vacuum_eV": [-3.64, -2.52], "binding_within_the_cluster_lifted_off_and_frozen_eV": 0.01, "binding_of_that_frozen_cluster_to_the_slab_eV": 2.12, "distance_to_its_periodic_image_ang": 10.1, "atoms_from_its_middle_ang": ["Mg -0.71 -1.30 -0.10", "Mg 0.71 1.30 0.10"], "nearest_slab_atoms_ang": ["O -2.34 -1.59 -1.17", "O 1.30 0.97 -1.91", "O 0.35 -2.52 -1.52", "Hf -1.35 -2.49 -2.78", "Hf -0.77 1.49 -2.55", "O -0.37 -0.54 -3.13", "Hf 2.28 3.01 -2.04", "Hf 1.70 -1.02 -2.35"]}}, "states_in_HSE06+D3(BJ)": {"flat": {"moment_of_the_cell_muB": 0.0, "highest_filled_and_lowest_empty_level_on_the_mesh_from_the_vacuum_eV": [-3.69, -2.29]}, "clean slab": {"band_edges_from_the_vacuum_on_a_2x2_mesh_through_Gamma_eV": [-7.52, -1.91]}}, "lone_adatom": {"binding_against_the_free_atom_eV": {"r²SCAN+rVV10": 0.99, "PBEsol": 0.85, "rev-vdW-DF2": 0.77, "HSE06+D3(BJ)": 0.98}, "in_r²SCAN+rVV10": {"each_atom's_nearest_in_the_slab_ang": ["O 1.98"], "heights_over_the_clean_slab's_highest_atom_but_H_ang": [1.23], "largest_move_of_a_slab_atom_but_H_ang": 0.27, "bader_charge_e": 0.5, "atoms'_Hirshfeld_moments_muB": [0.0], "moment_of_the_cell_muB": 0.0, "highest_filled_and_lowest_empty_level_on_the_mesh_from_the_vacuum_eV": [-4.23, -2.4]}}, "free_atom's_unpaired_electrons": {"r²SCAN+rVV10": 0.0, "PBEsol": 0.0, "rev-vdW-DF2": 0.0, "HSE06+D3(BJ)": 0.0}, "bulk_metal_cohesive_energy_eV": {"r²SCAN+rVV10": 1.82, "PBEsol": 1.72, "rev-vdW-DF2": 1.37}, "clean_slab_in_r²SCAN+rVV10": {"band_edges_from_the_vacuum_on_a_2x2_mesh_through_Gamma_eV": [-6.84, -2.35]}, "notes_on_the_results": {"doubts": ["With 1 Mg a reacted structure lies lower in r²SCAN+rVV10, so the intact ones that the energies use are only metastable."]}, "run_times": ["relaxations with a learned potential, and not DFT, 6 runs (109 to 110 atoms): 1 to 14 s each on one shared H100.", "search for a cluster's structures on the learned potential PET-MAD-S v1.6.0, 2 runs (109 to 110 atoms): 374 to 826 s each on 8 vCPUs (AMD EPYC, Intel Xeon).", "search for a cluster's structures on the learned potential PET-OMat-S v1.0.0, 2 runs (109 to 110 atoms): 155 to 545 s each on 8 vCPUs (AMD EPYC, Intel Xeon).", "r²SCAN+rVV10 points of a first look at a cluster, in the DFT code, 16 runs (109 to 110 atoms): 112 to 1,815 s each on 8 vCPUs (AMD EPYC 9755, Intel Xeon).", "r²SCAN+rVV10 points of a first look at a cluster (first steps chosen on PET-MAD-S v1.6.0, corrected to them), in the DFT code, 5 runs (109 to 110 atoms): 216 to 657 s each on 8 vCPUs (AMD EPYC 9755, Intel Xeon).", "r²SCAN+rVV10 points of a first look at a cluster (first steps chosen on PET-OMat-S v1.0.0, corrected to them), in the DFT code, 9 runs (109 to 110 atoms): 162 to 784 s each on 8 vCPUs (AMD EPYC 9755, Intel Xeon).", "r²SCAN+rVV10 points that relax a cluster, in the DFT code, 8 runs (109 to 110 atoms): 66 to 4,011 s each on 8 vCPUs (AMD EPYC, AMD EPYC 9755, Intel Xeon).", "r²SCAN+rVV10 points that relax a cluster (first steps chosen on PET-OMat-S v1.0.0, corrected to them), in the DFT code, 5 runs (109 to 110 atoms): 351 to 2,050 s each on 8 vCPUs (AMD EPYC 9755, Intel Xeon).", "r²SCAN+rVV10 points that relax a cluster (first steps chosen on PET-MAD-S v1.6.0, corrected to them), in the DFT code (110 atoms): 1,617 s on 8 vCPUs (AMD EPYC).", "r²SCAN+rVV10 points that relax a cluster, with the search for lower states, in the DFT code, 2 runs (109 to 110 atoms): 2,078 to 3,118 s each on 16 vCPUs (AMD EPYC, Intel Xeon).", "PBEsol points that relax a cluster, with the search for lower states, in the DFT code (110 atoms): 936 s on 16 vCPUs (Intel Xeon 6975P-C).", "rev-vdW-DF2 points that relax a cluster, with the search for lower states, in the DFT code (110 atoms): 1,721 s on 16 vCPUs (Intel Xeon).", "HSE06+D3(BJ) single point, with no result as it ran out of memory, 2 runs: 2,563 to 3,916 s each on 32 vCPUs (AMD EPYC 9755, Intel Xeon).", "HSE06+D3(BJ) single point of a cluster on its slab, with the search for lower states, in the DFT code, 2 runs (109 to 110 atoms): 135 to 158 s each on one H100.", "r²SCAN+rVV10 single points of a cluster lifted off its slab, with the search for lower states, in the DFT code (2 atoms): 71 s on 8 vCPUs (AMD EPYC 9755).", "r²SCAN+rVV10 relaxation of a clean slab (108 atoms): 353 s on 16 vCPUs (AMD EPYC).", "test of whether clusters break a slab's bonds, on the learned potential PET-MAD-S v1.6.0 (112 atoms): 200 s on 4 vCPUs (Intel Xeon).", "test of whether clusters break a slab's bonds, on the learned potential PET-OMat-S v1.0.0 (112 atoms): 125 s on 4 vCPUs (Intel Xeon).", "drawing of a cluster's random starts, 14 runs (109 to 114 atoms): 2 to 5 s each on 4 vCPUs (AMD EPYC, Intel Xeon).", "r²SCAN+rVV10 points that relax a cluster, with the search for lower states (first steps chosen on PET-OMat-S v1.0.0, corrected to them), in the DFT code, 2 runs (109 atoms): 631 to 1,085 s each on 16 vCPUs (AMD EPYC).", "PBEsol relaxation of a clean slab, 2 runs (108 atoms): 50 to 159 s each on 16 vCPUs (AMD EPYC).", "PBEsol points that relax a cluster, with the search for lower states (first steps chosen on PET-OMat-S v1.0.0, corrected to them), in the DFT code (109 atoms): 517 s on 16 vCPUs (Intel Xeon).", "rev-vdW-DF2 relaxation of a clean slab, 2 runs (108 atoms): 60 to 187 s each on 16 vCPUs (AMD EPYC).", "rev-vdW-DF2 points that relax a cluster, with the search for lower states (first steps chosen on PET-OMat-S v1.0.0, corrected to them), in the DFT code (109 atoms): 1,458 s on 16 vCPUs (Intel Xeon).", "r²SCAN+rVV10 single point of a clean slab, with the search for lower states, in the DFT code (108 atoms): 292 s on 16 vCPUs (AMD EPYC).", "r²SCAN+rVV10 states of a free atom in the DFT code (1 atoms): 65 s on 8 vCPUs (AMD EPYC).", "r²SCAN+rVV10 relaxation of a bulk metal in the DFT code (2 atoms): 13 s on 8 vCPUs (AMD EPYC).", "r²SCAN+rVV10 single point of a clean slab, for its band edges, in the DFT code (108 atoms): 10 s on one H200.", "PBEsol single point of a clean slab, with the search for lower states, in the DFT code (108 atoms): 125 s on 16 vCPUs (AMD EPYC).", "PBEsol states of a free atom in the DFT code (1 atoms): 8 s on 8 vCPUs (AMD EPYC).", "PBEsol relaxation of a bulk metal in the DFT code (2 atoms): 9 s on 8 vCPUs (AMD EPYC).", "rev-vdW-DF2 single point of a clean slab, with the search for lower states, in the DFT code (108 atoms): 132 s on 16 vCPUs (AMD EPYC).", "rev-vdW-DF2 states of a free atom in the DFT code (1 atoms): 17 s on 8 vCPUs (AMD EPYC).", "rev-vdW-DF2 relaxation of a bulk metal in the DFT code (2 atoms): 11 s on 8 vCPUs (AMD EPYC).", "HSE06+D3(BJ) single point of a clean slab, with the search for lower states, in the DFT code (108 atoms): 84 s on one H200.", "HSE06+D3(BJ) states of a free atom in the DFT code (1 atoms): 50 s on 8 vCPUs (AMD EPYC 9755).", "HSE06+D3(BJ) single point of a clean slab, for its band edges, in the DFT code (108 atoms): 15 s on one H200."]}